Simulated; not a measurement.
{"material": "amorphous Si₆₅Y₃₅ oxynitride with 37% N", "family": "silicate, aluminate and oxynitride glasses", "design": {"Al": 0, "Mg": 0, "Sr": 0, "La": 0, "Y": 35, "Sc": 0, "Ta": 0, "Ti": 0, "nitrogen": 37}, "nominal_atomic_percent": {"Si": 25.59, "Y": 13.78, "O": 38.2, "N": 22.43}, "method": "One small cell of this glass, which a learned potential quenched from the melt. r²SCAN in the DFT code relaxed the atoms without spin, in a cell whose volume the potential had set, and HSE06 was run on the result. A gap lies between a cell's highest filled and lowest empty levels at Γ, so tail and defect states count. The formation energy is from the elements' crystals and O₂ and N₂ molecules, with no correction. The quench is many orders of magnitude faster than any real melt's, and the glass has no hydrogen or pores, so a deposited film may be denser or lighter. This composition may crystallise, unmix or lose nitrogen when it is really melted.", "check_against_measurements": "None of these values has been checked against measurements.", "atoms_in_the_cell": {"N": 18, "O": 31, "Si": 20, "Y": 12}, "shows_crystalline_order": false, "formation_energy_ev_per_atom": -2.53, "r2scan_gap_ev": 3.489, "hse06_gap_ev": 4.404, "relaxation": {"converged": true, "steps": 7, "energy_change_ev": -0.132, "largest_force_left_ev_per_angstrom": 0.036}, "structure_from_the_learned_potential": {"cubic_cell_side_angstrom": 10.167, "positions_angstrom": {"N": [[6.492, 6.0, 1.374], [1.931, 9.516, 8.731], [8.699, 9.166, 9.072], [0.967, 4.004, 3.057], [3.683, 7.817, 7.043], [6.276, 10.058, 5.936], [7.908, 6.587, 7.365], [8.837, 8.638, 6.312], [3.336, 5.723, 2.368], [3.951, 1.287, 4.889], [8.076, 4.664, 9.658], [8.381, 1.294, 6.98], [2.744, 5.151, 9.804], [1.493, 2.129, 6.198], [3.07, 2.983, 1.562], [1.989, 2.697, 8.89], [5.76, 5.938, 8.695], [4.11, 3.246, 6.807]], "O": [[4.575, 2.806, 9.589], [6.508, 0.703, 9.839], [4.449, 8.757, 4.463], [1.982, 7.789, 0.77], [0.696, 10.064, 0.645], [7.79, 9.341, 1.502], [6.47, 3.227, 1.548], [0.135, 5.809, 1.085], [1.417, 0.502, 3.938], [9.75, 6.394, 5.2], [5.722, 3.483, 4.44], [1.876, 4.665, 7.071], [9.111, 1.29, 2.291], [0.148, 3.229, 0.665], [5.891, 0.695, 3.235], [0.031, 7.034, 8.657], [7.075, 3.803, 7.291], [4.581, 6.19, 5.413], [6.382, 8.251, 9.734], [9.796, 8.718, 2.827], [9.674, 3.665, 7.407], [4.438, 10.132, 7.898], [7.12, 6.811, 4.658], [8.654, 3.346, 5.097], [8.364, 0.135, 4.31], [2.236, 7.244, 4.724], [3.175, 3.822, 4.273], [4.285, 7.271, 0.331], [8.483, 4.346, 2.273], [3.244, 0.108, 1.044], [2.187, 9.747, 6.152]], "Si": [[7.323, 4.554, 1.004], [5.187, 0.081, 4.602], [9.003, 7.889, 7.968], [8.31, 6.944, 5.692], [10.071, 4.378, 1.811], [5.781, 6.739, 0.05], [2.178, 9.399, 0.218], [3.096, 3.441, 10.037], [4.313, 2.985, 5.116], [7.246, 5.195, 8.3], [7.375, 9.528, 10.068], [8.742, 9.952, 2.725], [2.424, 3.057, 7.266], [8.422, 2.965, 6.676], [2.661, 4.222, 2.726], [3.677, 7.547, 5.325], [2.27, 0.983, 5.237], [3.019, 6.375, 0.845], [3.055, 9.323, 7.55], [7.966, 0.004, 5.933]], "Y": [[5.692, 1.772, 7.934], [5.859, 8.278, 7.432], [3.841, 5.566, 7.59], [0.619, 8.52, 4.755], [0.547, 4.354, 5.287], [4.955, 1.518, 1.26], [1.192, 1.603, 1.979], [0.393, 4.774, 9.096], [5.556, 5.648, 3.511], [7.516, 2.48, 3.427], [0.359, 1.031, 8.429], [9.897, 7.889, 0.704]]}}, "structure_relaxed_by_dft": {"cubic_cell_side_angstrom": 10.167, "positions_angstrom": {"N": [[6.471, 6.004, 1.362], [1.935, 9.529, 8.726], [8.628, 9.107, 9.069], [0.961, 4.012, 3.074], [3.704, 7.827, 7.045], [6.299, 10.096, 5.936], [7.921, 6.553, 7.345], [8.84, 8.622, 6.311], [3.362, 5.714, 2.362], [3.951, 1.293, 4.886], [8.082, 4.67, 9.658], [8.46, 1.278, 6.961], [2.739, 5.152, 9.812], [1.514, 2.114, 6.207], [3.047, 2.988, 1.571], [2.003, 2.69, 8.887], [5.764, 5.951, 8.679], [4.107, 3.257, 6.813]], "O": [[4.565, 2.821, 9.609], [6.506, 0.722, 9.873], [4.463, 8.78, 4.475], [1.959, 7.781, 0.769], [0.658, 10.024, 0.627], [7.825, 9.305, 1.484], [6.437, 3.265, 1.589], [0.142, 5.795, 1.074], [1.416, 0.498, 3.95], [9.765, 6.398, 5.196], [5.734, 3.465, 4.459], [1.878, 4.663, 7.061], [9.101, 1.268, 2.286], [0.181, 3.229, 0.665], [5.917, 0.711, 3.237], [0.024, 7.043, 8.657], [7.078, 3.761, 7.308], [4.598, 6.207, 5.39], [6.308, 8.28, 9.745], [9.79, 8.696, 2.841], [9.677, 3.653, 7.416], [4.439, 10.142, 7.895], [7.145, 6.823, 4.617], [8.648, 3.349, 5.107], [8.382, 0.127, 4.307], [2.259, 7.253, 4.725], [3.194, 3.853, 4.279], [4.258, 7.28, 0.313], [8.492, 4.336, 2.257], [3.186, 0.133, 1.047], [2.201, 9.735, 6.152]], "Si": [[7.324, 4.567, 1.003], [5.206, 0.1, 4.605], [8.983, 7.866, 7.96], [8.313, 6.94, 5.672], [10.086, 4.37, 1.807], [5.759, 6.746, 0.043], [2.145, 9.388, 0.22], [3.076, 3.452, 10.052], [4.315, 2.993, 5.122], [7.246, 5.179, 8.294], [7.338, 9.523, 10.076], [8.747, 9.929, 2.729], [2.427, 3.066, 7.268], [8.437, 2.951, 6.68], [2.653, 4.225, 2.739], [3.702, 7.561, 5.321], [2.281, 0.969, 5.24], [3.01, 6.38, 0.852], [3.068, 9.326, 7.551], [7.99, 10.164, 5.927]], "Y": [[5.643, 1.824, 7.97], [5.88, 8.295, 7.445], [3.821, 5.584, 7.621], [0.644, 8.519, 4.758], [0.548, 4.356, 5.289], [4.92, 1.536, 1.286], [1.205, 1.569, 1.956], [0.394, 4.768, 9.102], [5.547, 5.625, 3.496], [7.528, 2.481, 3.405], [0.4, 1.063, 8.371], [9.843, 7.867, 0.693]]}}, "run_times": ["a learned potential's quench at 7 K/ps in LAMMPS, 4 melts to a run, 4 runs (399 to 401 atoms): 3,847 to 5,896 s each on 4 vCPUs (AMD EPYC, Intel Xeon).", "a learned potential's quench of 6 small cells in LAMMPS (76 atoms): 307 s on 4 vCPUs (Intel Xeon).", "r²SCAN relaxation, 6 runs (76 to 81 atoms): 19 to 51 s each on 16 vCPUs (AMD EPYC, Intel Xeon).", "r²SCAN single point, 6 runs (76 to 81 atoms): 5 to 9 s each on 16 vCPUs (AMD EPYC, Intel Xeon).", "HSE06 single point, 6 runs (76 to 81 atoms): 11 to 21 s each on 16 vCPUs (AMD EPYC)."]}